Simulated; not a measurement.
{"material": "amorphous Si₇₂Sc₂₈ oxide", "family": "silicate, aluminate and oxynitride glasses", "design": {"Al": 0, "Mg": 0, "Sr": 0, "La": 0, "Y": 0, "Sc": 28, "Ta": 0, "Ti": 0, "nitrogen": 0}, "nominal_atomic_percent": {"Si": 25.18, "Sc": 9.79, "O": 65.03}, "method": "One small cell of this glass, which a learned potential quenched from the melt. r²SCAN in the DFT code relaxed the atoms without spin, in a cell whose volume the potential had set, and HSE06 was run on the result. A gap lies between a cell's highest filled and lowest empty levels at Γ, so tail and defect states count. The formation energy is from the elements' crystals and O₂ and N₂ molecules, with no correction. The quench is many orders of magnitude faster than any real melt's, and the glass has no hydrogen or pores, so a deposited film may be denser or lighter. This composition may crystallise or unmix when it is really melted.", "check_against_measurements": "None of these values has been checked against measurements.", "atoms_in_the_cell": {"O": 52, "Sc": 8, "Si": 20}, "shows_crystalline_order": false, "formation_energy_ev_per_atom": -3.084, "r2scan_gap_ev": 4.322, "hse06_gap_ev": 5.698, "relaxation": {"converged": true, "steps": 10, "energy_change_ev": -0.128, "largest_force_left_ev_per_angstrom": 0.026}, "structure_from_the_learned_potential": {"cubic_cell_side_angstrom": 10.481, "positions_angstrom": {"O": [[9.157, 8.512, 0.288], [2.907, 1.997, 8.528], [8.443, 2.359, 7.609], [4.52, 2.286, 0.08], [9.197, 7.035, 5.63], [2.661, 3.751, 1.917], [5.019, 8.428, 7.852], [5.825, 9.029, 5.051], [0.378, 1.84, 8.404], [6.151, 2.98, 6.027], [9.415, 7.285, 2.834], [0.839, 2.081, 1.067], [6.334, 1.699, 3.667], [0.468, 3.191, 3.39], [6.821, 1.579, 0.877], [6.796, 9.123, 9.666], [4.615, 0.088, 8.983], [1.698, 0.128, 5.59], [0.187, 4.756, 1.34], [8.877, 5.396, 9.476], [1.768, 2.943, 6.362], [3.557, 7.853, 4.411], [6.15, 2.194, 8.639], [7.575, 6.166, 0.916], [8.917, 2.303, 4.829], [2.382, 1.037, 2.92], [3.171, 5.451, 3.725], [0.277, 6.227, 7.599], [8.922, 0.099, 9.063], [6.251, 6.0, 8.943], [2.697, 0.368, 0.246], [1.437, 4.223, 8.769], [9.876, 9.683, 4.404], [8.258, 0.369, 2.714], [0.476, 8.617, 6.711], [0.84, 9.82, 1.483], [6.855, 0.601, 6.556], [6.76, 3.946, 10.434], [0.993, 6.645, 4.363], [4.33, 1.122, 5.468], [1.194, 6.783, 9.97], [2.216, 7.423, 2.161], [5.36, 6.453, 5.754], [2.972, 6.224, 8.074], [9.124, 5.016, 4.029], [8.264, 3.123, 2.512], [4.195, 8.382, 10.416], [9.642, 0.339, 6.555], [5.291, 4.476, 2.305], [4.089, 3.128, 4.126], [8.798, 8.093, 8.119], [5.987, 7.077, 3.289]], "Sc": [[2.271, 8.317, 0.484], [4.871, 6.408, 7.626], [9.564, 9.249, 2.284], [6.91, 5.549, 2.641], [8.244, 0.463, 4.891], [2.361, 1.786, 4.814], [5.098, 10.027, 6.513], [9.76, 6.312, 0.491]], "Si": [[9.361, 3.397, 3.757], [3.841, 4.254, 2.913], [7.399, 1.711, 2.368], [5.194, 9.045, 9.362], [1.611, 2.822, 7.947], [1.685, 0.749, 1.522], [8.418, 9.049, 9.413], [0.309, 9.894, 5.761], [5.203, 7.585, 4.606], [2.467, 6.897, 3.654], [6.894, 2.109, 7.226], [9.488, 1.165, 7.979], [9.855, 6.523, 4.215], [9.881, 7.449, 7.062], [1.048, 3.517, 1.842], [7.337, 5.386, 9.937], [6.088, 2.526, 10.234], [1.512, 5.854, 8.608], [3.651, 1.22, 9.702], [5.29, 2.26, 4.82]]}}, "structure_relaxed_by_dft": {"cubic_cell_side_angstrom": 10.481, "positions_angstrom": {"O": [[9.117, 8.529, 0.279], [2.873, 2.012, 8.602], [8.434, 2.36, 7.594], [4.538, 2.298, 0.093], [9.203, 7.062, 5.598], [2.67, 3.703, 1.931], [5.022, 8.463, 7.819], [5.808, 8.948, 5.032], [0.358, 1.853, 8.447], [6.141, 2.979, 6.056], [9.455, 7.334, 2.824], [0.833, 2.079, 1.062], [6.351, 1.716, 3.697], [0.448, 3.214, 3.374], [6.831, 1.582, 0.894], [6.783, 9.13, 9.631], [4.593, 0.094, 9.025], [1.743, 0.107, 5.627], [0.217, 4.756, 1.314], [8.879, 5.448, 9.484], [1.763, 2.91, 6.396], [3.54, 7.846, 4.396], [6.155, 2.144, 8.651], [7.567, 6.14, 0.937], [8.937, 2.362, 4.838], [2.315, 1.032, 2.967], [3.239, 5.47, 3.658], [0.265, 6.216, 7.565], [8.911, 0.103, 9.043], [6.248, 6.011, 8.956], [2.725, 0.368, 0.312], [1.43, 4.245, 8.78], [9.918, 9.738, 4.388], [8.288, 0.43, 2.744], [0.488, 8.606, 6.69], [0.818, 9.828, 1.48], [6.861, 0.584, 6.531], [6.809, 3.929, 10.389], [1.007, 6.605, 4.343], [4.344, 1.114, 5.469], [1.156, 6.813, 9.948], [2.203, 7.425, 2.141], [5.291, 6.407, 5.792], [2.944, 6.253, 8.073], [9.105, 5.057, 3.989], [8.227, 3.172, 2.53], [4.187, 8.338, 10.369], [9.686, 0.361, 6.551], [5.324, 4.367, 2.296], [4.089, 3.137, 4.159], [8.805, 8.101, 8.103], [5.975, 6.976, 3.322]], "Sc": [[2.291, 8.291, 0.468], [4.839, 6.429, 7.664], [9.542, 9.278, 2.241], [6.908, 5.481, 2.634], [8.315, 0.523, 4.893], [2.374, 1.769, 4.851], [5.108, 9.974, 6.439], [9.765, 6.311, 0.503]], "Si": [[9.358, 3.445, 3.743], [3.861, 4.214, 2.902], [7.392, 1.745, 2.387], [5.177, 9.053, 9.34], [1.594, 2.832, 7.983], [1.67, 0.753, 1.548], [8.404, 9.053, 9.388], [0.342, 9.899, 5.756], [5.168, 7.495, 4.614], [2.47, 6.882, 3.629], [6.889, 2.08, 7.227], [9.488, 1.18, 7.976], [9.871, 6.548, 4.194], [9.881, 7.452, 7.044], [1.05, 3.513, 1.834], [7.337, 5.408, 9.946], [6.105, 2.527, 10.241], [1.488, 5.874, 8.594], [3.648, 1.224, 9.745], [5.29, 2.264, 4.836]]}}, "run_times": ["a learned potential's quench at 7 K/ps in LAMMPS, 4 melts to a run, 4 runs (398 to 403 atoms): 3,692 to 4,913 s each on 4 vCPUs (AMD EPYC).", "a learned potential's quench of 6 small cells in LAMMPS (80 atoms): 195 s on 4 vCPUs (AMD EPYC).", "r²SCAN relaxation, 6 runs (80 atoms): 32 to 164 s each on 16 vCPUs (AMD EPYC, Intel Xeon).", "r²SCAN single point, 6 runs (80 atoms): 6 to 20 s each on 16 vCPUs (Intel Xeon).", "HSE06 single point, 6 runs (80 atoms): 16 to 44 s each on 16 vCPUs (AMD EPYC, Intel Xeon)."]}